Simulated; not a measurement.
{"series": "The 180° wall on (11-20), the armchair inversion boundary, in bulk BN that is strained across its polar axis", "what_changes": "the biaxial strain", "about": "These values are gathered from the members' own records, and the series may have further members that aren't given here. A pair of members is compared in the methods that have both. The methods disagree on it if two put it in opposite orders, each by more than any stated margin, and it's otherwise too close to tell if one is within that margin. Signs are counted likewise. A percentage is null where the mean size is within the margin. Agreement between methods doesn't show that they're right.", "quantities": [{"quantity": "the wall's energy, in mJ/m²", "methods_and_checks": ["Plane-wave PAW DFT at 0 K in the DFT code. r²SCAN+rVV10, r²SCAN and PBEsol each have their own structures, and the LDA and HSE06 are single points on the first's, scaled to their own lattices. No directly measured wall energy was found to check these against."], "members": [{"member": "−4%", "r²SCAN+rVV10": 1127.9, "r²SCAN": 1096.0, "PBEsol": 1127.2, "LDA": 1192.2, "HSE06": 1130.3}, {"member": "−2%", "r²SCAN+rVV10": 1039.4, "r²SCAN": 1009.9, "PBEsol": 1033.2, "LDA": 1092.5, "HSE06": 1036.7}, {"member": "0%", "r²SCAN+rVV10": 953.3, "r²SCAN": 926.0, "PBEsol": 941.9, "LDA": 997.4, "HSE06": 944.4}, {"member": "+2%", "r²SCAN+rVV10": 870.3, "r²SCAN": 845.0, "PBEsol": 854.9, "LDA": 906.3, "HSE06": 857.1}, {"member": "+4%", "r²SCAN+rVV10": 790.3, "r²SCAN": 766.8, "PBEsol": 772.4, "LDA": 819.9, "HSE06": 774.6}], "agreement": {"margin": 2.0, "all methods": {"on_each_member's_sign": {"agree": 5, "disagree": 0}, "on_each_pair's_order": {"agree": 10, "disagree": 0}}, "r²SCAN against r²SCAN+rVV10": {"on_each_member's_sign": {"agree": 5, "disagree": 0}, "on_each_pair's_order": {"agree": 10, "disagree": 0}, "mean_difference": -27.5, "mean_absolute_difference_as_percent_of_the_mean_size": 2.9, "mean_absolute_difference_in_changes_between_members_as_percent_of_their_mean_size": 2.5}, "PBEsol against r²SCAN+rVV10": {"on_each_member's_sign": {"agree": 5, "disagree": 0}, "on_each_pair's_order": {"agree": 10, "disagree": 0}, "mean_difference": -10.3, "mean_absolute_difference_as_percent_of_the_mean_size": 1.1, "mean_absolute_difference_in_changes_between_members_as_percent_of_their_mean_size": 5.2}, "LDA against r²SCAN+rVV10": {"on_each_member's_sign": {"agree": 5, "disagree": 0}, "on_each_pair's_order": {"agree": 10, "disagree": 0}, "mean_difference": 45.4, "mean_absolute_difference_as_percent_of_the_mean_size": 4.7, "mean_absolute_difference_in_changes_between_members_as_percent_of_their_mean_size": 10.2}, "HSE06 against r²SCAN+rVV10": {"on_each_member's_sign": {"agree": 5, "disagree": 0}, "on_each_pair's_order": {"agree": 10, "disagree": 0}, "mean_difference": -7.62, "mean_absolute_difference_as_percent_of_the_mean_size": 0.9, "mean_absolute_difference_in_changes_between_members_as_percent_of_their_mean_size": 5.5}}}, {"quantity": "the barrier to one step of the whole wall, in mJ/m²", "methods_and_checks": ["Plane-wave PAW DFT at 0 K in the DFT code. r²SCAN+rVV10, r²SCAN and PBEsol each have their own structures, and the LDA and HSE06 are single points on the first's, scaled to their own lattices. These barriers are for a periodic cell, and none has been checked against a measurement. In AlN eight defects' effects on one changed by 100% of their mean size, on average, in a cell of twice the area."], "members": [{"member": "−4%", "r²SCAN+rVV10": 1054.1, "r²SCAN": 1049.8, "PBEsol": 1059.8, "LDA": 1115.4, "HSE06": 1116.8}, {"member": "−2%", "r²SCAN+rVV10": 1001.8, "r²SCAN": 999.1, "PBEsol": 994.6, "LDA": 1044.4, "HSE06": 1055.9}, {"member": "0%", "r²SCAN+rVV10": 966.4, "r²SCAN": 965.2, "PBEsol": 947.4, "LDA": 992.3, "HSE06": 1012.5}, {"member": "+2%", "note": "In PBEsol: The band didn't fully converge, and the largest force at its top is 0.03 eV/Å.", "r²SCAN+rVV10": 943.6, "r²SCAN": 943.9, "PBEsol": 913.3, "LDA": 953.9, "HSE06": 982.9}, {"member": "+4%", "note": "In PBEsol: The band didn't fully converge, and the largest force at its top is 0.04 eV/Å.", "r²SCAN+rVV10": 929.6, "r²SCAN": 931.3, "PBEsol": 889.0, "LDA": 926.0, "HSE06": 963.3}], "agreement": {"margin": 2.0, "all methods": {"on_each_member's_sign": {"agree": 5, "disagree": 0}, "on_each_pair's_order": {"agree": 10, "disagree": 0}}, "r²SCAN against r²SCAN+rVV10": {"on_each_member's_sign": {"agree": 5, "disagree": 0}, "on_each_pair's_order": {"agree": 10, "disagree": 0}, "mean_difference": -1.24, "mean_absolute_difference_as_percent_of_the_mean_size": 0.2, "mean_absolute_difference_in_changes_between_members_as_percent_of_their_mean_size": 4.9}, "PBEsol against r²SCAN+rVV10": {"on_each_member's_sign": {"agree": 5, "disagree": 0}, "on_each_pair's_order": {"agree": 10, "disagree": 0}, "mean_difference": -18.3, "mean_absolute_difference_as_percent_of_the_mean_size": 2.1, "mean_absolute_difference_in_changes_between_members_as_percent_of_their_mean_size": 37.7}, "LDA against r²SCAN+rVV10": {"on_each_member's_sign": {"agree": 5, "disagree": 0}, "on_each_pair's_order": {"agree": 10, "disagree": 0}, "mean_difference": 27.3, "mean_absolute_difference_as_percent_of_the_mean_size": 2.9, "mean_absolute_difference_in_changes_between_members_as_percent_of_their_mean_size": 52.8}, "HSE06 against r²SCAN+rVV10": {"on_each_member's_sign": {"agree": 5, "disagree": 0}, "on_each_pair's_order": {"agree": 10, "disagree": 0}, "mean_difference": 47.2, "mean_absolute_difference_as_percent_of_the_mean_size": 4.8, "mean_absolute_difference_in_changes_between_members_as_percent_of_their_mean_size": 23.7}}}]}